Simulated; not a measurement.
{"what": "One Ar atom of 25 eV hits Si(111), with one H on each top Si atom, after 7.8 exchanges per nm² of H for Br, along the normal, as an ion from a plasma would", "aimed_at": "a point 0.1 Å from the highest Si atom", "series": "Other records change one of the energy, the projectile, the angle, the aim and the surface.", "method": "Born–Oppenheimer dynamics on r²SCAN forces from plane-wave PAW DFT in VASP, at a cutoff of 400 eV, with the PAW files Si_GW, H_GW, Br_GW and Ar_GW, one k-point off Γ, Gaussian smearing of 0.08 eV and no dipole correction. Our script moved the atoms by velocity Verlet, with a varying time step. The slab was relaxed in r²SCAN, to forces of 0.02 eV/Å, and starts at rest, with no thermal or zero-point motion. The Ar arrives as a neutral atom with 25 eV far from the surface, and stands for an ion that has been neutralised on its way in. The atoms at the slab's back are on weak springs, with friction and a mass of at least 16 daltons, so that they take up the shock as a deep solid would. Atoms over 4.3 Å to the side of the first contact have a weaker friction, which takes up what would have spread sideways, unless the projectile has touched them or they're off their sites. Spin-polarised states are tried as atoms come loose. They're also tried every 70 steps while a bond is broken. If a trial's state is lower, and the atom or group that gains the moment is loose, that gets the difference back as motion, having been pulled back by too high a state. Otherwise the difference is lost. Whatever comes clear of the slab is taken out of the cell, and its energy is corrected for the rest of its way by calculating it and the slab apart. The run ends 60 fs after the last atom had 1 eV or was on its way out, or at a limit of time or steps. It goes on for up to 510 fs after the hardest collision while a halogen, or a projectile heavier than He, is driven in and most of the energy is potential, since it may then rebound. If a bond has changed, an atom other than H is over 2 Å from its place, or the slab has gained or lost an atom, it's then relaxed with its back held, which is a sudden quench.", "surface": "The slab was cut from the bulk crystal, with 3 bilayers and an H-capped back. The lowest bilayer and its H are held. The modified layer is the lowest of 16,824 structures that a search on learned potentials tried, of which r²SCAN+rVV10 in our DFT code relaxed and ranked the best. It needn't be the form that a plasma leaves. For this impact it was thickened by 3.1 Å of its crystal. The cell is Si₇₂Br₉H₉, over 115 Å², and 13.9 Å thick. Here only 27 atoms count as its back, and the rest are free. Before the impact, as judged by distance, 9 of the cell's 9 Br atoms are already bonded to the host (as 9 SiBr).", "known_errors": "This is one trajectory, and no yield or mean. The first collision changes smoothly with the aim and the energy, but what leaves and what damage stays can change wholly with a shift of a few tenths of an Å, as a real surface's vibrations would bring. The surface is undamaged, where one under a plasma is soon disordered. The electrons stay in their ground state, so an ion's neutralisation energy and any heating of the electrons are left out. The usual cells' sizes and frictions were tested with the learned potential NEP89 and a ZBL repulsion, on 780 impacts of Ar at 25 to 75 eV on 13 surfaces, against cells of about 800 to 1,500 atoms, which for the amorphous ones were wider but no deeper. The projectile's fate was the same in 97%, and the energy that it kept differed by a mean 0.4% of the impact's. Where either cell lost an atom off its top, both lost as many in about 70%. The counts of broken bonds differed by 28% of their mean. This sort of impact hasn't been checked against measurements.", "depths": "Depths count down from the host's top, which is the highest atom of its own elements in the slab at rest, outside any loose molecule, and are negative above that. Bonds are judged by distance.", "first_atoms_near_the_line_of_flight_in_r²SCAN": [{"atom": "Br", "depth_Å": -2.23, "off_the_line_by_Å": 0.1, "bonded_to": "1 Si", "its_shortest_bond_Å": 2.23, "Bader_charge_e": -0.64}, {"atom": "Si", "depth_Å": 0.0, "off_the_line_by_Å": 0.1, "bonded_to": "3 Si and 1 Br", "its_shortest_bond_Å": 2.23, "Bader_charge_e": 0.64}, {"atom": "Si", "depth_Å": 7.04, "off_the_line_by_Å": 0.1, "bonded_to": "4 Si", "its_shortest_bond_Å": 2.35}, {"atom": "Si", "depth_Å": 9.39, "off_the_line_by_Å": 0.1, "bonded_to": "4 Si", "its_shortest_bond_Å": 2.35}], "outcome_in_r²SCAN": "The Ar is reflected, and keeps 4.67 eV (18.7% of its energy). Nothing else leaves within 468 fs. Once relaxed, atoms of the slab that have moved by over 1 Å: 1 Si (it began level with the host's top). The furthest move is 4.50 Å. Bonds between its remaining atoms that are broken: 3 Si–Si and 1 Si–Br. New ones: 8 Si–Si and 1 Si–Br (2.37 to 2.76 Å).", "the_trajectory_in_r²SCAN": {"fs": 468, "steps": 187, "the_projectile's_greatest_depth_Å": -3.6, "its_closest_approaches_Å": {"Br": 1.56}, "falls_to_a_lower_electronic_state": ["0.11 eV at 122 fs"], "what_came_clear": [{"what": "Ar", "through": "the top", "clear_after_fs": 61, "kinetic_energy_far_away_eV": 4.67, "degrees_from_the_normal": 14, "turned_by_degrees": 166, "cost_of_the_rest_of_its_way_when_taken_out_eV": 0.03}], "greatest_kinetic_energy_of_one_of_the_slab's_atoms_eV": {"Si": {"in_the_trajectory": 10.26, "from_a_head-on_collision_of_two_free_atoms": 24.24}, "Br": {"in_the_trajectory": 14.38, "from_a_head-on_collision_of_two_free_atoms": 22.22}}, "where_the_energy_is_at_the_end_eV": {"the_motion_of_all_that_left": 4.67, "the_motion_of_all_that_stayed": 2.52, "potential_energy": 9.21, "taken_up_by_friction": 8.61, "lost_in_changes_of_electronic_state": 0.11, "lost_by_the_total's_error": -0.12}, "some_steps": {"columns": ["fs", "the projectile's depth, Å", "its kinetic energy, eV", "its nearest atom, Å", "the slab's kinetic energy, eV", "the potential energy, eV"], "rows": [[1.2, -6.1, 25.02, "Br 3.87", 0.0, -0.02], [7.1, -5.45, 24.98, "Br 3.22", 0.0, 0.02], [13.0, -4.8, 24.34, "Br 2.57", 0.0, 0.65], [19.2, -4.15, 19.48, "Br 1.95", 0.14, 5.33], [26.8, -3.62, 1.65, "Br 1.56", 5.69, 17.8], [33.9, -3.69, 2.46, "Br 1.99", 15.67, 6.82], [48.1, -4.31, 4.7, "Br 3.34", 16.6, 3.76], [88.7, null, null, null, 11.74, 8.6], [465.4, null, null, null, 2.44, 9.31]]}}, "the_hardest_collision": {"about": "The step with the greatest force on the projectile, before anything had left. Its potential energy counts from the slab at rest and the projectile far away, and is a single point in each method on r²SCAN's structures. ", "fs": 26.8, "depth_Å": -3.62, "nearest_atom": "Br", "distance_Å": 1.56, "r²SCAN_force_eV_per_Å": 54.2, "the_projectile's_kinetic_energy_eV": 1.65, "potential_energy_eV": {"r²SCAN": 17.8, "r²SCAN+rVV10": 17.68, "PBEsol": 16.96, "RPBE": 17.95}, "the_methods'_spread": "0.99 eV, which is 4% of the impact's energy"}, "afterwards": {"about": "The slab was relaxed in r²SCAN to forces of 0.06 eV/Å, which can leave a few tenths of an eV of strain. The lasting energy is that of this slab, and of each atom or group that was taken out, relaxed and at rest, over the untouched slab's and the free projectile's. The other methods' are single points on r²SCAN's structures. One k-point couples the damage to its periodic images, so each method's value includes +0.07 eV, by which a shifted 2×2 mesh changes r²SCAN's on the same structures.", "lasting_energy_eV (negative is downhill)": {"r²SCAN": 7.11, "r²SCAN+rVV10": 7.01, "PBEsol": 5.67, "RPBE": 6.12}, "methods_on_its_sign": "they agree", "starting_places_with_no_like_atom_within_1_Å": "1 Si", "the_furthest_moves_of_over_1_Å": ["Si from -0.09 -0.03 0.00 to -0.13 -0.01 -4.50"]}, "starting_structure": {"about": "36 atoms at and beneath the first contact, relaxed in r²SCAN. All places are in Cartesian Å, with x and y from the aim, and z from the host's top. The line of flight crosses x = y = 0 at z = 0.00.", "cell": [[-5.766, 9.986, 0.0], [-5.766, -9.986, 0.0], [0.0, 0.0, 27.9]], "r²SCAN_gap_on_these_k-points_eV": 1.59, "atoms": ["Br -0.09 -0.03 2.23", "Br 3.75 -0.03 2.23", "Br 1.83 3.30 2.23", "Br 1.83 -3.36 2.23", "Br -2.02 3.30 2.23", "Br -2.02 -3.36 2.23", "Br -3.94 -0.03 2.23", "Si -0.09 -0.03 0.00", "Si 3.75 -0.03 0.00", "Si 1.83 3.29 0.00", "Si 1.83 -3.36 0.00", "Si -2.02 3.29 0.00", "Si -2.02 -3.36 0.00", "Si -3.94 -0.03 0.00", "Si 5.67 3.29 0.00", "Si 1.83 1.08 -0.77", "Si -0.09 -2.25 -0.77", "Si -2.02 1.08 -0.77", "Si 3.75 -2.25 -0.77", "Si -0.09 4.41 -0.77", "Si -3.94 -2.25 -0.77", "Si 5.67 1.08 -0.77", "Si 3.75 4.41 -0.77", "Si 1.83 -5.58 -0.77", "Si 1.83 1.08 -3.12", "Si -0.09 -2.25 -3.12", "Si -2.02 1.08 -3.12", "Si 3.75 -2.25 -3.12", "Si -0.09 4.40 -3.12", "Si -3.94 -2.25 -3.12", "Si 1.83 -1.14 -3.91", "Si -2.02 -1.14 -3.91", "Si 3.75 2.19 -3.91", "Si -0.09 -4.47 -3.91", "Si -0.09 2.19 -3.91", "Si -3.94 2.19 -3.91"]}, "run_times": ["r²SCAN relaxation in VASP (90 atoms): 349 s on 32 vCPUs (AMD EPYC).", "single points of a free atom or molecule in VASP, in several spin states (r²SCAN) (1 atoms): 32 s on 16 vCPUs (AMD EPYC).", "a leg of a r²SCAN trajectory in VASP (91 atoms): 5,141 s on 32 vCPUs (AMD EPYC).", "r²SCAN relaxation in VASP, after an impact (90 atoms): 268 s on 32 vCPUs (AMD EPYC).", "single points in VASP (r²SCAN, r²SCAN+rVV10, PBEsol, RPBE), 3 runs (90 to 91 atoms): 83 to 220 s each on 32 vCPUs (AMD EPYC).", "single points of a free atom or molecule in VASP, in several spin states (r²SCAN, r²SCAN+rVV10, PBEsol, RPBE) (1 atoms): 54 s on 16 vCPUs (AMD EPYC).", "single point in VASP (r²SCAN), 2 runs (90 atoms): 170 to 180 s each on 32 vCPUs (AMD EPYC).", "r²SCAN single point in VASP, with Bader's charges by critic2 (90 atoms): 173 s on 32 vCPUs (AMD EPYC)."]}